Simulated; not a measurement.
{"film": "amorphous In–Ga–Zn oxide (In:Ga:Zn = 2:3:1)", "defect": "one added F", "series": "Added F atoms in amorphous In–Ga–Zn oxide (In:Ga:Zn = 2:3:1), from site to site", "method": "Plane-wave PAW DFT in our DFT code, at the one k-point (¼, ¼, ¼) and at the film's own fixed lattice. r²SCAN found the structures, with the middle of a smooth cutoff at 330 eV in the searches and then at 540 eV. HSE06, DD-PBE0 and HISS are single points at those structures, at 510 eV. DD-PBE0 has 1/ε∞ = 0.282 of exact exchange, by the film's calculated ε∞, and HISS is a double range-separated hybrid. An even number of electrons was relaxed without spin, and then tested for a lower magnetic state in r²SCAN, but not in the hybrids. \"HSE06, relaxed\" is no single point, but has each structure converged again in HSE06. At each charge DFT relaxed starting structures about the site. Where a first round of those gave a form of the wanted sort, with an even number of electrons, a learned potential proposed more. The lowest form of that sort was taken, which needn't be the lowest in the cell. Where hops were searched, it then settled, step by step, into any lower minimum that it reaches with its charge kept, either over less than 0.2 eV or, if that minimum is no hop away, by a way no higher than its lowest hop. The film wasn't annealed about it. Only the ion F⁻ was searched, between the film's atoms or in the place of an O that it pushes out. The first starts lay within about 3.5 Å of the chosen O, and were followed wherever they relaxed to. A hop moves the defect by over 1.5 Å, or changes which anions are bonded to each other. It keeps its charge all the way, and in r²SCAN has a barrier back of at least 0.15 eV. Ways on which the charge leaves for a band weren't aimed at, and don't count. A move of under 2.5 Å counts only if the ion both loses a metal and gains one. Changing places with an O was hardly searched. A hop may only cross the void that it's in, and leaving that can take several times as much, so the lowest doesn't show how mobile it is. A hop's barrier is r²SCAN's highest saddle over the start, with no zero-point energy or correction for images. Where it has several, those within 0.1 eV of that one were tested too, and some lower ones, as where its prefactor is large. Its rate adds the waiting time over any of them that lengthens the wait by a quarter or more in some method. An untested one may still be the slowest. A rate is along that one way, and counts no time in any minimum but the start. A hop's end may fall further. A single hop may be undone, so these aren't the activation energies of diffusion. Climbing-image nudged elastic bands (NEBs) ran towards the likeliest neighbouring minima. A saddle was sought at each hump, and any that converged was relaxed down both sides, until saddles, or NEBs with no hump, joined the two ends, or a few rounds had run. The lowest hops found are given, with each sort of end in turn. Rates are from harmonic transition-state theory with quantum modes and no thermal expansion, times Skodje and Truhlar's tunnelling factor for a parabolic barrier. A prefactor is one saddle's rate divided by exp(−barrier/kT), so it includes the zero-point energy, which the barrier leaves out. Every method's rate has r²SCAN's prefactor, in which any other mode within 15 cm⁻¹ of zero counts as 15. The modes are the whole cell's, at the lower cutoff. Structures and charges are r²SCAN's. A way that was still unjoined after a few rounds of NEBs was dropped, unless those put it under every joined hop, in which case more were run. In, Ga and Zn count as bonded to O, F or N within 2.65, 2.35 and 2.5 Å, and to Cl within 0.35 more. Two anions are bonded within 2.1 Å, or 2.3 with Cl. A metal's count of O leaves out an added O₂. Its bond to O is broken or made if it passes that length by 0.15 Å on both sides.", "film's_making": "The film is modelled by 8 cubic, periodic and stoichiometric cells of 174 atoms, with no surface and no hydrogen of their own. A learned potential cooled each from a melt, at 10 K/ps from 1,900 to 700 K, at no pressure. r²SCAN relaxed the cells to zero pressure, though a cube keeps a shear stress of about 1 GPa, and aged them: it put a vacancy (neutral, and +2) or a proton at each O, or a hydride beside each metal atom, relaxed, undid that and relaxed again, and kept any form that was over 0.04 eV lower with no O–O or metal–metal bond. A wider search can still find lower ones. A sputtered or ALD film isn't made so, and its structure may differ.", "known_errors": "At 14 sites of seven such defects in two compositions, r²SCAN's search was repeated with about twice the starts and paths. Two, of F and Cl in an O's place, found lower starts and hadn't ended. Of the others' 14 lowest barriers, eight stayed within 0.05 eV, and six fell, by 3 to 23%, so a lower hop is often missed. Converged again in cells four times as large, in r²SCAN at the lower cutoff, 13 barriers moved by 0.06 eV (root mean square; 4% of their mean), and one of them by about 20%. Another, which moves 26 atoms, didn't converge there. At the same structures, 94 r²SCAN barriers, none of them O₂'s, differed in VASP by 0.05 eV (root mean square; 4% of their mean), and the oxide ion's by 9%. Against the RPA at the same structures, 131 barriers of F, Cl, N₂ and the oxide ion differed by 8% in r²SCAN, 4% in HSE06, 5% in DD-PBE0 and 14% in HISS (root mean squares, over their mean of 1.3 eV). These defects' prefactors weren't tested, and nor was the harmonic approximation.", "lab_check": "We know of no measured barrier or rate that is surely this defect's, so these values are unchecked.", "cell": {"atoms": "In24 Ga36 Zn12 O102", "side_Å": 13.03, "film's_density_g/cm³": 5.81}, "site": "cell 1, site 162, an O that was chosen at random, apart from its cell's others", "charges": [{"charge": "−1", "start": {"it_is": "a fluoride ion", "its_anions": [{"atom": "F", "its_metals_(and_how_many_O_each_has)": "Ga at 2.02 Å (5 O), Zn at 2.11 Å (5 O)", "Bader_charge_e": -0.81}]}, "search": "21 relaxations at neighbouring places, 25 NEBs and 26 saddles, some of which may be the same", "hops": [{"hop": "F moves to another place", "its_move_Å": 3.82, "its_metals": {"kept": "Zn", "lost": "Ga", "gained": "InGa"}, "saddles_on_the_way": 1, "film's_change": {"furthest_move": "F by 3.82 Å", "move_over_0.5_Å": "1 F and 3 O", "bonds_broken": "1 In–O", "bonds_made": "1 Ga–O and 1 Zn–O"}, "saddle": {"its_unstable_mode_moves_most": "F", "its_anions": [{"atom": "F", "its_metals_(and_how_many_O_each_has)": "Zn at 1.90 Å (4 O), In at 2.45 Å (5 O)", "Bader_charge_e": -0.8}], "atoms_within_3.5_Å_of_the_moving_F_xyz": "F 0.00 0.00 0.00; Zn -1.49 -0.88 -0.80; Ga 1.09 -0.74 1.98; O 2.27 0.12 0.74; In 1.10 1.97 0.95; O 0.97 0.08 -2.28; O -0.38 0.28 2.44; O -2.50 0.80 -0.44; Ga 2.32 -0.68 -1.27; O -1.73 -1.85 1.10; Ga 0.76 1.87 -2.47; Ga -2.18 -0.40 2.31; Ga -2.33 2.20 0.65; O 1.28 2.83 -1.04; O -0.73 3.03 1.05; O 0.85 -2.51 1.99; O -1.04 -2.10 -2.50", "imaginary_wavenumber_cm⁻¹": 113}, "end": {"it_is": "a fluoride ion", "its_anions": [{"atom": "F", "its_metals_(and_how_many_O_each_has)": "Zn at 2.09 Å (4 O), Ga at 2.18 Å (4 O), In at 2.22 Å (6 O)", "Bader_charge_e": -0.8}]}, "end_over_the_start_eV": {"r²SCAN": 0.92, "HSE06": 0.85, "DD-PBE0": 0.84, "HISS": 0.83, "HSE06, relaxed": 0.85}, "barrier_eV": {"r²SCAN": 1.22, "HSE06": 1.14, "DD-PBE0": 1.11, "HISS": 1.06, "HSE06, relaxed": 1.14}, "barrier's_range_across_methods": {"eV": 0.16, "percent_of_their_mean": 14}, "zero-point_change_eV": 0.04, "rates": {"100 °C": {"prefactor_THz": 0.88, "log10_of_the_rate_per_second": {"r²SCAN": -4.5, "HSE06": -3.4, "DD-PBE0": -3.1, "HISS": -2.3, "HSE06, relaxed": -3.5}, "range_in_decades": 2.2}, "250 °C": {"prefactor_THz": 1.1, "log10_of_the_rate_per_second": {"r²SCAN": 0.3, "HSE06": 1.1, "DD-PBE0": 1.3, "HISS": 1.9, "HSE06, relaxed": 1.1}, "range_in_decades": 1.6}, "400 °C": {"prefactor_THz": 1.3, "log10_of_the_rate_per_second": {"r²SCAN": 3.0, "HSE06": 3.6, "DD-PBE0": 3.8, "HISS": 4.2, "HSE06, relaxed": 3.6}, "range_in_decades": 1.2}}}, {"hop": "F moves to another place", "its_move_Å": 3.22, "its_metals": {"kept": "none", "lost": "GaZn", "gained": "Ga2Zn"}, "saddles_on_the_way": 1, "film's_change": {"furthest_move": "F by 3.22 Å", "move_over_0.5_Å": "1 F and 2 O", "bonds_broken": "1 In–O and 1 Ga–O", "bonds_made": "1 In–O and 1 Zn–O"}, "saddle": {"its_unstable_mode_moves_most": "F", "its_anions": [{"atom": "F", "its_metals_(and_how_many_O_each_has)": "Ga at 1.90 Å (4 O), Ga at 2.27 Å (4 O), Ga at 2.31 Å (4 O), Zn at 2.37 Å (4 O)", "Bader_charge_e": -0.81}], "atoms_within_3.5_Å_of_the_moving_F_xyz": "F 0.00 0.00 0.00; Ga -1.11 -1.37 -0.71; Ga 1.95 -1.15 0.01; Ga 1.32 1.64 0.97; O -2.28 0.30 -0.53; Zn -1.05 1.53 -1.47; O 0.51 -2.36 -0.40; O 1.87 -0.05 1.59; O -0.24 2.45 0.17; O 2.33 0.42 -0.88; Zn -2.43 1.41 1.16; O -1.23 -1.33 -2.57; O -0.63 -2.04 2.35; Ga 1.85 1.06 -2.51; O 0.23 1.86 -2.87", "imaginary_wavenumber_cm⁻¹": 114}, "end": {"it_is": "a fluoride ion", "its_anions": [{"atom": "F", "its_metals_(and_how_many_O_each_has)": "Ga at 2.04 Å (4 O), Zn at 2.06 Å (4 O), Ga at 2.13 Å (4 O)", "Bader_charge_e": -0.82}]}, "end_over_the_start_eV": {"r²SCAN": 0.75, "HSE06": 0.71, "DD-PBE0": 0.7, "HISS": 0.68}, "barrier_eV": {"r²SCAN": 1.4, "HSE06": 1.34, "DD-PBE0": 1.33, "HISS": 1.34, "HSE06, relaxed": 1.33}, "barrier's_range_across_methods": {"eV": 0.06, "percent_of_their_mean": 5}, "zero-point_change_eV": 0.02, "rates": {"100 °C": {"prefactor_THz": 3.7, "log10_of_the_rate_per_second": {"r²SCAN": -6.3, "HSE06": -5.5, "DD-PBE0": -5.4, "HISS": -5.5, "HSE06, relaxed": -5.4}, "range_in_decades": 0.9}, "250 °C": {"prefactor_THz": 4.3, "log10_of_the_rate_per_second": {"r²SCAN": -0.8, "HSE06": -0.3, "DD-PBE0": -0.2, "HISS": -0.2, "HSE06, relaxed": -0.2}, "range_in_decades": 0.6}, "400 °C": {"prefactor_THz": 4.6, "log10_of_the_rate_per_second": {"r²SCAN": 2.2, "HSE06": 2.6, "DD-PBE0": 2.7, "HISS": 2.7, "HSE06, relaxed": 2.7}, "range_in_decades": 0.5}}, "notes": ["At the end, relaxing in HSE06 led to another structure, with a move of 0.6 Å, so that has no value."]}], "barriers_of_the_other_hops_that_were_found,_in_r²SCAN_at_the_lower_cutoff_eV": [1.47, 2.37, 2.54]}], "note_on_the_runs": "A run of rough relaxations has up to four, with the time of all and the steps of the longest.", "run_times": ["rough r²SCAN relaxations of a search, in our DFT code, 6 runs (175 atoms): 402 to 973 s each on 4 vCPUs (AMD EPYC, Intel Xeon).", "rough r²SCAN bands, with their saddles and descents, in our DFT code, 25 runs (175 atoms): 299 to 8,050 s each on 4 vCPUs (AMD EPYC, AMD EPYC 9755, Intel Xeon).", "r²SCAN saddle search and single point, in our DFT code, 2 runs (175 atoms): 212 to 391 s each on 8 vCPUs (AMD EPYC, AMD EPYC 9755).", "single points in HSE06, DD-PBE0, HISS, with the search for lower states, in our DFT code, 4 runs (175 atoms): 40 to 50 s each on one H100.", "HSE06 saddle search and single point, in our DFT code, 2 runs (175 atoms): 31 to 39 s each on one H100.", "r²SCAN relaxation and single point, in our DFT code, 2 runs (175 atoms): 241 to 371 s each on 8 vCPUs (AMD EPYC 9755, Intel Xeon).", "HSE06 relaxation and single point, in our DFT code, 2 runs (175 atoms): 26 s each on one H100.", "the whole cell's rough r²SCAN force constants, by finite differences, in our DFT code, 3 runs (175 atoms): 218 to 236 s each on one H100."]}